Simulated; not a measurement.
{"material": "Fm-3m LaP(100) on F-43m YPtSb(100)", "family": "junctions of semiconductors and insulators", "design": {"substrate": "YPtSb", "film": "LaP", "fit": 1}, "method": "One abrupt interface between two stoichiometric slabs in vacuum, at 0 K, with the film strained to the substrate. Indices are on the axes of each space group's standard setting. Each crystal was relaxed beforehand in r²SCAN+rVV10 in VASP. The learned potential PET-MAD ranked its faces and endings, and with D3 chose the arrangement, and but for magnetic metals and some other magnets set the film's thinning and inner displacements and each slab's far face, which DFT holds as they are. r²SCAN+rVV10 in our DFT code (PAW, 480 eV, dipole correction) relaxed up to 6 Å on each side of the interface, and the same atoms of each slab alone, for up to three pairs of endings. The values are those of the pair with the highest work of separation less the cost of its two cuts, which is the potential's less what the bare slabs gain in DFT. Band edges are those of the unstrained bulk crystals in HSE06, plus any spin–orbit shift from r²SCAN in VASP, lined up by the atoms' potentials in each slab's middle, and followed to the interface along any field there.", "check_against_measurements": {"summary": "The valence offsets were compared with published measurements on 103 pairs, whatever face was measured, and the conduction offsets on 40, many of them derived from measured gaps. They were 0.91 and 0.93 eV off (root mean square). Half of the valence offsets were within 0.38 eV, but 19 missed by over 1 eV, and the worst by 3.9 eV. Sorted afterwards, those with a face that is said to be made neutral by a partly filled plane, or with a warning of a field, did no better than predicting no change, and those with a gap of over 6 eV were about 1.2 eV off. The work and the dipole are unchecked. About a fifth of the library was added after this comparison: most of its magnets, ordered alloys and semimetals, every crystal of over 24 atoms, and those with Pr, Nd or a noble gas.", "properties": {"valence offset": {"bar": "missed, with a mean error in a change of 0.92 eV, against a bar of 0.35 and 1.76 for predicting no change", "least_change_taken_as_resolved": "0.95 eV"}, "conduction offset": {"bar": "missed, with a mean error in a change of 0.70 eV, against a bar of 0.35 and 1.42 for predicting no change", "least_change_taken_as_resolved": "0.95 eV"}}}, "known_limit": "Our DFT code often warns that a k-mesh, which is shifted off Γ, lacks the crystal's symmetry. For 107 bulk crystals with that warning, the HSE06 gaps were within 0.1 eV of VASP's. Its effect on the slabs is untested.", "warnings": ["Nothing tests how far the two crystals would react in time, or whether this interface could be grown. Other faces, endings or oxygen contents can give very different values."], "caution": "Some of these results are doubtful; see the notes after them.", "substrate": {"formula": "YPtSb", "space_group": "F-43m", "lattice_lengths_A": [6.566, 6.566, 6.566], "face": "(100)", "cells_in_the_ending": 2, "outer_planes_before_relaxing": "Pt, Y₂Sb₂ at 1.6 Å", "on_the_relaxed_bare_face": "each element's outermost atom lies at a depth of 0.0 Å for Pt, 1.0 Å for Sb and 1.1 Å for Y", "hse06_gap_eV": 0.64, "r2scan_rvv10_gap_without_spin_orbit_coupling_eV": 0.53, "spin_orbit_coupling_included": true, "bare_ionisation_energy_eV": 3.83, "bare_electron_affinity_eV": 3.19}, "film": {"formula": "LaP", "space_group": "Fm-3m", "lattice_lengths_A": [6.05, 6.05, 6.05], "face": "(100)", "cells_in_the_ending": 1, "outer_planes_before_relaxing": "LaP, LaP at 3.0 Å", "on_the_relaxed_bare_face": "each element's outermost atom lies at a depth of 0.0 Å for P and 0.0 Å for La", "note": "The lattice lengths are the unstrained crystal's, and the bare levels the strained film's.", "hse06_gap_eV": 0.07, "r2scan_rvv10_gap_without_spin_orbit_coupling_eV": 0.05, "spin_orbit_coupling_included": true, "bare_ionisation_energy_eV": 3.75, "bare_electron_affinity_eV": 3.68}, "fit": "5 cells of LaP(100) on 4 of YPtSb(100), with [031] along [01-1], in 86.2 Å² and 164 atoms; the film is strained by −2.9% and −2.9% in the plane and +0.7% along its normal", "values": {"valence_offset_eV": -0.6, "conduction_offset_eV": -1.17, "work_of_separation_J_per_m2": 1.18, "shortest_distance_across_A": 2.58, "interface_dipole_eV": -0.68, "alignment": "a broken gap (type III), with the lower conduction edge in LaP and the higher valence edge in YPtSb"}, "standard_errors": {"valence_offset_eV": 0.2, "conduction_offset_eV": 0.2, "interface_dipole_eV": 0.2}, "definitions": {"valence_offset_eV": "The film's valence edge less the substrate's.", "conduction_offset_eV": "The film's conduction edge less the substrate's.", "work_of_separation_J_per_m2": "The energy to part the interface into two relaxed slabs, with the film still strained.", "shortest_distance_across_A": "The shortest distance between an atom of the substrate and one of the film.", "interface_dipole_eV": "How far joining raises the film's levels against the substrate's, from where a common vacuum level puts them.", "standard_errors": "Rough allowances for tied endings, a field in a slab, charge in r²SCAN's bands or a semimetal's gap on the k-mesh. They aren't statistical, and leave out the method's own error."}, "search": ["the learned potential PET-MAD, with D3's dispersion, relaxed 32 placings, and has a work of separation of 1.31 J/m² for this one", "YPtSb(100) is made neutral by a partly filled outer plane, and ends, before relaxing and in 2 cells of its face, in Pt, Y₂Sb₂ at 1.6 Å", "LaP ends, before relaxing and in one cell of its face, in LaP, LaP at 3.0 Å"], "other_endings": [], "bonding": "shortest distance across 2.58 Å (P–Pt, the film's atom first); contacts within 1.17 times their covalent radii and 0.7 Å of both atoms' shortest: P–Pt 4.6 per nm² at 2.58–2.59 Å, La–Pt 4.6 per nm² at 2.99–3.03 Å, P–Y 2.3 per nm² at 3.09 Å, La–Sb 4.6 per nm² at 3.62–4.04 Å", "structure": {"cell_A": [[0.0, 9.285, 0.0], [-9.285, 0.0, 0.0], [0.0, 0.0, 60.48]], "symbols": "Pt Y Sb Y Sb Pt Pt Y Sb Y Sb Pt Pt Y Sb Y Sb Pt Pt Y Sb Y Sb Pt Pt Y Sb Y Sb Pt Pt Y Sb Y Sb Pt Pt Y Sb Y Sb Pt Pt Y Sb Y Sb Pt Pt Y Sb Y Sb Pt Pt Y Sb Y Sb Pt Pt Y Sb Y Sb Pt Pt Y Sb Y Sb Pt Pt Y Sb Y Sb Pt Pt Y Sb Y Sb Pt La P La P La P La P La P La P La P La P La P La P La P La P La P La P La P La P La P La P La P La P La P La P La P La P La P La P La P La P La P La P La P La P La P La P La P La P La P La P La P La P", "substrate_atoms": 84, "positions_from_the_learned_potential_A": [[-9.28, 2.33, 7.57], [-9.28, 9.17, 8.71], [-2.39, 2.33, 8.65], [-9.28, 4.76, 8.71], [-6.89, 2.32, 8.66], [-6.96, 4.65, 10.33], [-2.32, 4.65, 10.33], [-2.32, 6.97, 11.98], [-9.28, 4.65, 11.97], [-2.32, 2.32, 11.98], [-9.28, 0.0, 11.97], [-9.28, 2.32, 13.6], [-9.28, 6.96, 13.6], [-0.0, 0.0, 15.24], [-2.32, 2.32, 15.24], [0.0, 4.64, 15.24], [-6.96, 2.32, 15.24], [-6.96, 4.64, 16.88], [-2.32, 4.64, 16.88], [-6.96, 2.32, 18.53], [0.0, 4.64, 18.53], [-2.32, 2.32, 18.53], [0.0, 0.0, 18.53], [-0.0, 2.32, 20.17], [0.0, 6.96, 20.17], [-0.0, 0.0, 21.81], [-2.32, 2.32, 21.81], [0.0, 4.64, 21.81], [-2.32, 6.96, 21.81], [-6.96, 4.64, 23.45], [-2.32, 4.64, 23.45], [-6.94, 2.32, 25.06], [-9.27, 4.65, 25.1], [-6.98, 6.97, 25.06], [-0.0, 0.01, 25.09], [-9.24, 2.34, 26.73], [-0.01, 7.0, 26.73], [-0.21, 0.05, 28.4], [-2.28, 2.38, 28.25], [-9.14, 4.71, 28.43], [-6.94, 2.23, 28.31], [-2.32, 4.63, 29.79], [-4.64, 6.97, 7.57], [-4.64, 4.53, 8.71], [-7.03, 6.97, 8.65], [-4.64, 0.12, 8.71], [-2.25, 6.97, 8.66], [-2.32, 0.0, 10.33], [-6.97, 0.0, 10.33], [-6.96, 2.32, 11.98], [-4.64, 0.0, 11.97], [-6.96, 6.97, 11.98], [-4.64, 4.64, 11.97], [-4.64, 6.96, 13.6], [-4.64, 2.32, 13.6], [-4.64, 4.64, 15.24], [-6.96, 6.96, 15.24], [-4.64, 0.0, 15.24], [-2.32, 6.96, 15.24], [-2.32, 0.0, 16.88], [-6.96, 0.0, 16.88], [-2.32, 6.96, 18.53], [-4.64, 0.0, 18.53], [-6.96, 6.96, 18.53], [-4.64, 4.64, 18.53], [-4.64, 6.96, 20.17], [-4.64, 2.32, 20.17], [-4.64, 4.64, 21.81], [-6.96, 6.96, 21.81], [-4.64, 0.0, 21.81], [-6.96, 2.32, 21.81], [-2.32, 0.0, 23.45], [-6.96, 0.0, 23.45], [-2.34, 6.96, 25.07], [-4.64, 9.27, 25.09], [-2.3, 2.33, 25.07], [-4.65, 4.63, 25.1], [-4.69, 6.94, 26.74], [-4.64, 2.28, 26.73], [-4.79, 4.57, 28.44], [-6.99, 7.04, 28.31], [-4.43, 9.24, 28.4], [-2.36, 6.89, 28.26], [-6.96, 9.27, 29.89], [-7.89, 1.84, 52.86], [-1.39, 2.77, 52.91], [-1.4, 2.76, 49.89], [-7.9, 1.83, 49.92], [-7.9, 1.83, 46.9], [-1.4, 2.76, 46.9], [-1.4, 2.76, 43.85], [-7.9, 1.83, 43.85], [-7.9, 1.83, 40.8], [-1.4, 2.76, 40.8], [-1.4, 2.76, 37.76], [-7.9, 1.83, 37.76], [-7.9, 1.82, 34.78], [-1.41, 2.76, 34.74], [-1.37, 2.64, 31.8], [-7.91, 1.64, 31.58], [-4.18, 3.69, 52.86], [-6.96, 4.62, 52.91], [-6.97, 4.62, 49.89], [-4.18, 3.69, 49.92], [-4.18, 3.69, 46.9], [-6.97, 4.62, 46.9], [-6.97, 4.62, 43.85], [-4.18, 3.69, 43.85], [-4.18, 3.69, 40.8], [-6.97, 4.62, 40.8], [-6.97, 4.62, 37.76], [-4.18, 3.69, 37.76], [-4.18, 3.73, 34.79], [-6.97, 4.62, 34.64], [-6.97, 4.62, 31.7], [-4.19, 3.84, 31.35], [-6.04, 7.41, 52.86], [-8.82, 8.34, 52.91], [-8.82, 8.33, 49.89], [-6.04, 7.4, 49.92], [-6.04, 7.4, 46.9], [-8.83, 8.33, 46.9], [-8.83, 8.33, 43.85], [-6.04, 7.4, 43.85], [-6.04, 7.4, 40.8], [-8.83, 8.33, 40.8], [-8.83, 8.33, 37.76], [-6.04, 7.4, 37.76], [-6.04, 7.42, 34.79], [-8.83, 8.31, 34.82], [-8.89, 8.18, 31.98], [-6.03, 7.61, 31.58], [-2.32, 9.26, 52.86], [-5.11, 0.91, 52.91], [-5.11, 0.91, 49.89], [-2.33, 9.26, 49.92], [-2.33, 9.26, 46.9], [-5.11, 0.9, 46.9], [-5.11, 0.9, 43.85], [-2.33, 9.26, 43.85], [-2.33, 9.26, 40.8], [-5.11, 0.9, 40.8], [-5.11, 0.9, 37.76], [-2.33, 9.26, 37.76], [-2.33, 9.26, 34.81], [-5.11, 0.93, 34.83], [-5.05, 1.07, 31.99], [-2.33, 9.27, 31.69], [-0.46, 5.55, 52.86], [-3.25, 6.48, 52.91], [-3.25, 6.48, 49.89], [-0.47, 5.55, 49.92], [-0.47, 5.54, 46.9], [-3.25, 6.47, 46.9], [-3.25, 6.47, 43.85], [-0.47, 5.54, 43.85], [-0.47, 5.54, 40.8], [-3.25, 6.47, 40.8], [-3.25, 6.47, 37.76], [-0.47, 5.54, 37.76], [-0.48, 5.51, 34.79], [-3.25, 6.48, 34.75], [-3.29, 6.61, 31.81], [-0.46, 5.41, 31.35]], "relaxed_positions_A": [[-9.28, 2.33, 7.57], [-9.28, 9.17, 8.71], [-2.39, 2.33, 8.65], [-9.28, 4.76, 8.71], [-6.89, 2.32, 8.66], [-6.96, 4.65, 10.33], [-2.32, 4.65, 10.33], [-2.32, 6.97, 11.98], [-9.28, 4.65, 11.97], [-2.32, 2.32, 11.98], [-9.28, 0.0, 11.97], [-9.28, 2.32, 13.6], [-9.28, 6.96, 13.6], [0.0, 0.0, 15.24], [-2.32, 2.32, 15.24], [0.0, 4.64, 15.24], [-6.96, 2.32, 15.24], [-6.96, 4.64, 16.88], [-2.32, 4.64, 16.88], [-6.96, 2.32, 18.53], [0.0, 4.64, 18.53], [-2.32, 2.32, 18.53], [0.0, 0.0, 18.53], [0.0, 2.32, 20.17], [0.0, 6.96, 20.17], [0.0, 0.0, 21.81], [-2.32, 2.32, 21.81], [0.0, 4.64, 21.81], [-2.32, 6.96, 21.81], [-6.96, 4.64, 23.45], [-2.32, 4.64, 23.45], [-6.95, 2.31, 25.08], [-9.27, 4.65, 25.11], [-6.98, 6.97, 25.08], [-0.0, 0.01, 25.11], [-9.25, 2.33, 26.73], [0.0, 7.01, 26.73], [-0.23, 0.04, 28.44], [-2.3, 2.36, 28.27], [-9.15, 4.7, 28.44], [-6.95, 2.26, 28.35], [-2.32, 4.64, 29.74], [-4.64, 6.97, 7.57], [-4.64, 4.53, 8.71], [-7.03, 6.97, 8.65], [-4.64, 0.12, 8.71], [-2.25, 6.97, 8.66], [-2.32, 0.0, 10.33], [-6.97, 0.0, 10.33], [-6.96, 2.32, 11.98], [-4.64, 0.0, 11.97], [-6.96, 6.97, 11.98], [-4.64, 4.64, 11.97], [-4.64, 6.96, 13.6], [-4.64, 2.32, 13.6], [-4.64, 4.64, 15.24], [-6.96, 6.96, 15.24], [-4.64, 0.0, 15.24], [-2.32, 6.96, 15.24], [-2.32, 0.0, 16.88], [-6.96, 0.0, 16.88], [-2.32, 6.96, 18.53], [-4.64, 0.0, 18.53], [-6.96, 6.96, 18.53], [-4.64, 4.64, 18.53], [-4.64, 6.96, 20.17], [-4.64, 2.32, 20.17], [-4.64, 4.64, 21.81], [-6.96, 6.96, 21.81], [-4.64, 0.0, 21.81], [-6.96, 2.32, 21.81], [-2.32, 0.0, 23.45], [-6.96, 0.0, 23.45], [-2.33, 6.95, 25.08], [-4.64, 9.27, 25.11], [-2.31, 2.33, 25.08], [-4.66, 4.63, 25.11], [-4.68, 6.94, 26.73], [-4.65, 2.27, 26.73], [-4.78, 4.57, 28.44], [-6.98, 7.02, 28.35], [-4.42, 9.23, 28.44], [-2.35, 6.92, 28.27], [-6.97, 9.28, 29.89], [-7.89, 1.85, 52.92], [-1.39, 2.78, 52.97], [-1.39, 2.78, 49.95], [-7.9, 1.85, 49.99], [-7.9, 1.84, 46.96], [-1.4, 2.77, 46.96], [-1.4, 2.77, 43.91], [-7.9, 1.84, 43.91], [-7.9, 1.84, 40.87], [-1.4, 2.77, 40.87], [-1.4, 2.77, 37.82], [-7.9, 1.84, 37.82], [-7.9, 1.84, 34.79], [-1.41, 2.77, 34.74], [-1.36, 2.64, 31.76], [-7.89, 1.66, 31.62], [-4.18, 3.71, 52.92], [-6.96, 4.64, 52.97], [-6.97, 4.63, 49.95], [-4.18, 3.7, 49.99], [-4.18, 3.7, 46.96], [-6.97, 4.63, 46.96], [-6.97, 4.63, 43.91], [-4.18, 3.7, 43.91], [-4.18, 3.7, 40.87], [-6.97, 4.63, 40.87], [-6.97, 4.63, 37.82], [-4.18, 3.7, 37.82], [-4.17, 3.74, 34.79], [-6.97, 4.63, 34.61], [-6.97, 4.63, 31.61], [-4.18, 3.84, 31.37], [-6.03, 7.42, 52.92], [-8.82, 8.35, 52.97], [-8.82, 8.35, 49.95], [-6.04, 7.42, 49.99], [-6.04, 7.41, 46.96], [-8.82, 8.34, 46.96], [-8.82, 8.34, 43.91], [-6.04, 7.41, 43.91], [-6.04, 7.41, 40.87], [-8.82, 8.34, 40.87], [-8.82, 8.34, 37.82], [-6.04, 7.41, 37.82], [-6.04, 7.42, 34.79], [-8.83, 8.31, 34.83], [-8.89, 8.2, 31.97], [-6.04, 7.6, 31.62], [-2.32, 9.28, 52.92], [-5.11, 0.92, 52.97], [-5.11, 0.92, 49.95], [-2.33, 9.28, 49.99], [-2.33, 9.27, 46.96], [-5.11, 0.91, 46.96], [-5.11, 0.91, 43.91], [-2.33, 9.27, 43.91], [-2.33, 9.27, 40.87], [-5.11, 0.91, 40.87], [-5.11, 0.91, 37.82], [-2.33, 9.27, 37.82], [-2.33, 9.27, 34.85], [-5.1, 0.94, 34.83], [-5.04, 1.06, 31.97], [-2.33, 9.27, 31.61], [-0.46, 5.56, 52.92], [-3.25, 6.49, 52.97], [-3.25, 6.49, 49.95], [-0.47, 5.56, 49.99], [-0.47, 5.56, 46.96], [-3.25, 6.49, 46.96], [-3.25, 6.49, 43.91], [-0.47, 5.56, 43.91], [-0.47, 5.56, 40.87], [-3.25, 6.49, 40.87], [-3.25, 6.49, 37.82], [-0.47, 5.56, 37.82], [-0.48, 5.52, 34.79], [-3.24, 6.49, 34.74], [-3.29, 6.62, 31.76], [-0.47, 5.43, 31.38]], "largest_force_eV_per_A": 0.018}, "notes_on_the_results": {"warnings": ["YPtSb's bare levels, and so the dipole, are those of its partly filled plane, and may be far from a real surface's. So may the line-up, where the crystals hardly bond.", "The slab of LaP carries a field, by which its levels are put 0.15 eV lower at the interface than in its middle. The values are less sure for that.", "r²SCAN all but closes LaP's gap, so its edges are less sure.", "In r²SCAN's narrower gaps the two crystals' bands overlap, so charge that passes between them may make the offsets too small."]}, "run_times": ["structure search with the learned potential PET-MAD and D3 (164 atoms): 254 s on 16 vCPUs (AMD EPYC).", "r²SCAN+rVV10 potentials and edges of a bulk crystal in our DFT code, 2 runs (2 to 3 atoms): 5 to 6 s each on 16 vCPUs (AMD EPYC).", "HSE06 band edges of a bulk crystal in our DFT code, 2 runs (2 to 3 atoms): 6 to 9 s each on 16 vCPUs (AMD EPYC).", "r²SCAN+rVV10 relaxation of a slab in our DFT code, 3 runs (80 to 164 atoms): 107 to 1,009 s each on 16 vCPUs (Intel Xeon).", "r²SCAN+rVV10 single point of a slab in our DFT code, 3 runs (80 to 164 atoms): 35 to 231 s each on 16 vCPUs (AMD EPYC, Intel Xeon)."]}